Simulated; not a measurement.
{"series": "Ordered monolayers: R = octadecyl; R–SO₃H → RSO₃* + H*", "what_changes": "the face", "about": "These values are gathered from the members' own records, and the series may have further members that aren't given here. A pair of members is compared in the methods that have both. The methods disagree on it if two put it in opposite orders, each by more than any stated margin, and it's otherwise too close to tell if one is within that margin. Signs are counted likewise. A percentage is null where the mean size is within the margin. Agreement between methods doesn't show that they're right.", "quantities": [{"quantity": "the energy of the equation, per molecule, in eV", "members": [{"member": "bare AlN(10-10)", "note": "At 4.32 molecules per nm².", "rev-vdW-DF2": -5.77, "r²SCAN+rVV10": -6.09, "optB88-vdW": -6.58, "BEEF-vdW": -5.2}, {"member": "bare Cu₂O(111)", "note": "At 3.23 molecules per nm². One of the face's Cu has moved by 1.6 Å under the layer, and the values include that change of the face.", "rev-vdW-DF2": -3.4, "r²SCAN+rVV10": -3.58, "optB88-vdW": -4.13, "BEEF-vdW": -3.05}, {"member": "bare GaN(10-10)", "note": "At 4.06 molecules per nm².", "rev-vdW-DF2": -4.89, "r²SCAN+rVV10": -5.25, "optB88-vdW": -5.69, "BEEF-vdW": -4.24}, {"member": "bare MgO(100)", "note": "At 4.55 molecules per nm².", "rev-vdW-DF2": -3.44, "r²SCAN+rVV10": -3.76, "optB88-vdW": -4.25, "BEEF-vdW": -2.74}, {"member": "bare RuO₂(110)", "note": "At 3.40 molecules per nm². A run with spin in rev-vdW-DF2, on the relaxations' k-points, kept 0.8 μB a cell, which the values leave out.", "rev-vdW-DF2": -3.99, "r²SCAN+rVV10": -4.27, "optB88-vdW": -4.76, "BEEF-vdW": -3.2}, {"member": "bare anatase TiO₂(101)", "note": "At 5.17 molecules per nm².", "rev-vdW-DF2": -2.9, "r²SCAN+rVV10": -3.11, "optB88-vdW": -3.69, "BEEF-vdW": -2.08}, {"member": "bare hexagonal La₂O₃(0001)", "note": "At 3.74 molecules per nm². One of the face's O has moved by 2.4 Å under the layer, and the values include that change of the face.", "rev-vdW-DF2": -4.24, "r²SCAN+rVV10": -4.49, "optB88-vdW": -4.99, "BEEF-vdW": -3.78}, {"member": "bare monoclinic HfO₂(-111)", "note": "At 4.58 molecules per nm².", "rev-vdW-DF2": -3.71, "r²SCAN+rVV10": -4.06, "optB88-vdW": -4.47, "BEEF-vdW": -2.66}, {"member": "bare monoclinic HfO₂(001)", "note": "At 3.79 molecules per nm².", "rev-vdW-DF2": -4.26, "r²SCAN+rVV10": -4.59, "optB88-vdW": -5.06, "BEEF-vdW": -3.32}, {"member": "bare monoclinic WO₃(001)", "note": "At 3.69 molecules per nm².", "rev-vdW-DF2": -2.71, "r²SCAN+rVV10": -2.8, "optB88-vdW": -3.45, "BEEF-vdW": -1.93}, {"member": "bare monoclinic ZrO₂(-111)", "note": "At 4.51 molecules per nm².", "rev-vdW-DF2": -3.62, "r²SCAN+rVV10": -3.95, "optB88-vdW": -4.39, "BEEF-vdW": -2.65}, {"member": "bare monoclinic ZrO₂(001)", "note": "At 3.73 molecules per nm².", "rev-vdW-DF2": -4.15, "r²SCAN+rVV10": -4.45, "optB88-vdW": -4.97, "BEEF-vdW": -3.25}, {"member": "bare rutile GeO₂(110)", "note": "At 3.74 molecules per nm².", "rev-vdW-DF2": -3.35, "r²SCAN+rVV10": -3.74, "optB88-vdW": -4.11, "BEEF-vdW": -2.57}, {"member": "bare rutile SnO₂(110)", "note": "At 3.11 molecules per nm².", "rev-vdW-DF2": -4.03, "r²SCAN+rVV10": -4.47, "optB88-vdW": -4.81, "BEEF-vdW": -3.3}, {"member": "bare rutile TiO₂(110)", "note": "At 3.49 molecules per nm².", "rev-vdW-DF2": -3.28, "r²SCAN+rVV10": -3.5, "optB88-vdW": -4.04, "BEEF-vdW": -2.66}, {"member": "bare tetragonal SrTiO₃(001), SrO-ended", "note": "At 4.95 molecules per nm². This slab is thin: with four more planes, one layer's change of work function grew by 0.29 eV (12%), and the energy moved by at most 0.05 eV (4%). ", "rev-vdW-DF2": -3.94, "r²SCAN+rVV10": -4.21, "optB88-vdW": -4.76, "BEEF-vdW": -3.35}, {"member": "bare tetragonal SrTiO₃(001), TiO₂-ended", "note": "At 4.95 molecules per nm².", "rev-vdW-DF2": -3.52, "r²SCAN+rVV10": -3.82, "optB88-vdW": -4.31, "BEEF-vdW": -2.72}, {"member": "bare wurtzite ZnO(10-10)", "note": "At 3.98 molecules per nm².", "rev-vdW-DF2": -3.99, "r²SCAN+rVV10": -4.23, "optB88-vdW": -4.77, "BEEF-vdW": -3.6}, {"member": "bare α-Al₂O₃(0001)", "note": "At 5.11 molecules per nm².", "rev-vdW-DF2": -3.73, "r²SCAN+rVV10": -3.91, "optB88-vdW": -4.55, "BEEF-vdW": -2.99}, {"member": "bare α-Al₂O₃(1-102)", "note": "At 4.11 molecules per nm².", "rev-vdW-DF2": -4.77, "r²SCAN+rVV10": -5.16, "optB88-vdW": -5.57, "BEEF-vdW": -3.95}, {"member": "bare β-Ga₂O₃(010)", "note": "At 4.37 molecules per nm². The values are for the face as it was prepared, unless a doubt says otherwise. ", "rev-vdW-DF2": -4.12, "r²SCAN+rVV10": -4.47, "optB88-vdW": -4.89, "BEEF-vdW": -3.48}, {"member": "bare β-Ga₂O₃(010), rebuilt into ridges", "note": "At 4.37 molecules per nm². ", "rev-vdW-DF2": -3.6, "r²SCAN+rVV10": -3.93, "optB88-vdW": -4.37, "BEEF-vdW": -3.04}], "agreement": {"margin": 0.1, "r²SCAN+rVV10 against rev-vdW-DF2": {"on_each_member's_sign": {"agree": 22, "disagree": 0}, "on_each_pair's_order": {"agree": 202, "disagree": 0, "too_close_to_tell": 29}, "mean_difference": -0.292, "mean_absolute_difference_as_percent_of_the_mean_size": 7.5, "mean_absolute_difference_in_changes_between_members_as_percent_of_their_mean_size": 12.6}, "optB88-vdW against rev-vdW-DF2": {"on_each_member's_sign": {"agree": 22, "disagree": 0}, "on_each_pair's_order": {"agree": 207, "disagree": 0, "too_close_to_tell": 24}, "mean_difference": -0.782, "mean_absolute_difference_as_percent_of_the_mean_size": 20.1, "mean_absolute_difference_in_changes_between_members_as_percent_of_their_mean_size": 4.1}, "BEEF-vdW against rev-vdW-DF2": {"on_each_member's_sign": {"agree": 22, "disagree": 0}, "on_each_pair's_order": {"agree": 185, "disagree": 8, "too_close_to_tell": 38}, "mean_difference": 0.711, "mean_absolute_difference_as_percent_of_the_mean_size": 18.3, "mean_absolute_difference_in_changes_between_members_as_percent_of_their_mean_size": 28.2}}}, {"quantity": "the change of work function, in eV"}]}